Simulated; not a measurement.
{"property": "how strain changes a point defect's energies", "host": "rhombohedral LaAlO3", "formula": "LaAlO3", "defect": "N on a site of O paired with an interstitial H", "symbol": "N_O–H_i", "method": "Plane-wave PAW DFT, in a supercell of 160 sites with one k-point away from Γ, Gaussian smearing of 0.01 eV and no symmetry, at 0 K and without vibrations, dispersion or spin–orbit coupling. Each charge starts from its own lowest site, structure and spin, which a search of many sites, rebonded shapes and random moves had found in r²SCAN and HSE06, without strain and with an older build. HSE06 relaxed the atoms to 0.005 eV/Å without strain, and to 0.01 at each strain of the series. DD-r²SCAN and r²SCAN each moved the atoms again, without strain. Each method has its own lattice and elastic constants, and its cutoff's middle is 510 eV in HSE06, 570 eV in DD-r²SCAN and 570 eV in r²SCAN. DD-r²SCAN is a dielectric-dependent global hybrid on r²SCAN, whose 22.6% of exact exchange is the inverse of r²SCAN's optical permittivity. Each relaxed cell was searched for lower electronic states. A strained one starts from the unstrained structure and magnetic order, so another form may come lower under strain. Dipoles come from the stress less the perfect supercell's, averaged over the defect's own symmetry. Charged formation energies have Kumagai and Oba's correction, with r²SCAN's static permittivity and its slope in the strain. Their dipoles take the band edge's own slope, in place of the program's estimated offset.", "known_error": "Against measurements, and as a share of their mean size, HSE06 missed the volumes of 12 dopants in Si, Ge, GaAs and diamond by 20% on average, the pressure shifts of 16 levels in Si, Ge, GaAs and InP by 19%, and the traceless dipoles of 6 defects in Si and diamond by 26%, with every clear sign right. Most of those levels' shifts are largely the band's own. No other host was checked, and so no oxide or nitride.", "definitions": "Strain and stress are positive in tension. The conventional cell's a lies along x and its b in the plane of x and y, and tensors are listed as xx, yy, zz, yz, xz and xy. The elastic dipole is minus the formation energy's slope in the strain, with the atoms' chemical potentials fixed. The relaxation volume is that energy's slope in the pressure, where 1 Å³ is 6.24 meV/GPa. It's the crystal's change of volume at a fixed number of sites. An atom's listed neighbours are only its nearest, and may leave out bonds that are over about a tenth longer. A charged defect's values depend on where its electrons go, and have the Fermi level tied to the valence band's top unless they name the conduction band. Where a strain splits either edge, dipoles and slopes take its mean, while the series takes the highest valence state and the lowest conduction one. Under biaxial strain the crystal is a film on the named plane with a free face, and under uniaxial stress a bar along the named direction with free sides, both by linear elasticity. Slopes are for the printed orientation under each equivalent plane or direction. The series takes at each sign the one that lowers the energy most, as if the defect could turn. Each charge is oriented and turned by itself, so the difference of two charges' printed slopes needn't be a level's. The values hold only for the printed form and its copies under the host's symmetry. Any form on an unlike site or along an unlike bond wasn't strained, though it can lie close in energy and have slopes of the other sign.", "notes": ["This host's stress is far from linear in a strain of 1%, so its elastic constants, and the volumes and slopes that rest on them, are rough.", "At the charge -2: In the search this pair lay above its separated parts at every Fermi level, so it isn't bound, and would last only while they can't move.", "By the search it can also take the charge +2, +4 and +5, at which it wasn't strained.", "The series has no value for the charge 0 at a biaxial strain of -2% and a biaxial strain of -1%, since the whole supercell distorted, so the strained host may not be stable around it.", "At a biaxial strain of -2% in HSE06, the charge -2 may have changed its form, as an atom moved 0.41 Å and its energy is 130 meV higher than the stresses account for.", "At a uniaxial strain of +1% in HSE06, the charge -2 may have changed its form, as its energy is 17 meV higher than the stresses account for."], "host_crystal": {"space_group": "R-3c", "a_b_c_Å": {"HSE06": [5.359, 5.359, 13.07], "DD-r²SCAN": [5.341, 5.341, 13.046], "r²SCAN": [5.369, 5.369, 13.111]}, "volume_per_atom_Å3": {"HSE06": 10.83, "DD-r²SCAN": 10.74, "r²SCAN": 10.91}, "bulk_modulus_GPa": {"HSE06": 200, "DD-r²SCAN": 211, "r²SCAN": 200}, "elastic_constants_in_HSE06_GPa": {"C11": 333, "C12": 166, "C13": 95, "C14": 47, "C24": -47, "C33": 425, "C44": 115, "C56": 47, "C66": 83}, "band_gap_eV": {"HSE06": 5.46, "DD-r²SCAN": 6.22, "r²SCAN": 4.39}, "gap_under_pressure_meV_per_GPa": {"HSE06": -9.1, "DD-r²SCAN": -8.3, "r²SCAN": -5.9}, "dipole_to_add_per_unit_charge_for_the_conduction_band_in_HSE06_eV": [-3.9, -3.9, 2.6, 0.0, 0.0, 0.0]}, "states": [{"charge": 0, "net_spin_μB": 0, "structure_in_HSE06": {"point_group_within_0.1_Å": "1", "in_words": "One N has 1 H at 1.00 Å, 2 Al at 1.96 Å and 2 La at 2.47 to 2.59 Å, and lies on a site of O, which in the perfect crystal has 6 neighbours at a mean 2.42 Å. One H lies between the sites, with 1 N at 1.00 Å.", "nearest_atoms_Å": ["H 0.05 0.43 0.26", "N -0.05 -0.43 -0.26", "Al 1.40 -1.03 0.91", "Al -1.36 0.56 -1.33", "La -1.33 -2.54 -0.18", "La 1.36 -0.96 -2.36"]}, "Bader_charges_and_volumes_in_HSE06": "N -1.79 e and 11.9 Å³; H +0.27 e and 1.9 Å³; the perfect host's Al +2.59 e and 3.1 Å³; the perfect host's La +2.19 e and 16.3 Å³; the perfect host's O -1.59 e and 11.6 Å³", "elastic_dipole_eV": {"HSE06": [8.5, 4.1, 6.8, -2.3, -1.6, 2.0], "DD-r²SCAN": [8.8, 4.5, 7.2, -2.3, -1.9, 2.3], "r²SCAN": [8.4, 4.4, 6.9, -2.2, -1.7, 2.1]}, "relaxation_volume_Å3": {"HSE06": 5.2, "DD-r²SCAN": 5.2, "r²SCAN": 5.2}, "slopes_of_the_formation_energy": {"meV_per_%_of_biaxial_strain": {"(0 0 1)": {"HSE06": -96, "DD-r²SCAN": -102, "r²SCAN": -98}}, "meV_per_%_of_strain_under_uniaxial_stress": {"[1 0 0]": {"HSE06": -69, "DD-r²SCAN": -71, "r²SCAN": -67}, "[1 1 0]": {"HSE06": -33, "DD-r²SCAN": -41, "r²SCAN": -37}, "[0 1 0]": {"HSE06": 39, "DD-r²SCAN": 40, "r²SCAN": 38}}}}, {"charge": -2, "net_spin_μB": 0, "structure_in_HSE06": {"point_group_within_0.1_Å": "1", "in_words": "One H lies between the sites, with 2 La at 1.95 to 1.96 Å, 2 O at 2.03 to 2.04 Å and 2 O at 2.20 to 2.22 Å. One N has 2 Al at 1.90 Å, 1 La at 2.43 Å and 3 La at 2.61 to 2.74 Å, and lies on a site of O, which in the perfect crystal has 6 neighbours at a mean 2.42 Å. The host's other largest moves are O by 0.44 Å.", "nearest_atoms_Å": ["H 1.57 0.73 0.52", "N -1.58 -0.76 -0.52", "Al -1.40 0.79 0.57", "Al -1.42 -2.30 -1.61", "La 1.15 -0.83 -0.58", "La 1.28 2.31 1.64", "O 2.85 1.86 -0.60", "O 2.83 0.05 1.95", "O -0.11 -0.08 1.71", "O -0.10 1.57 -0.62", "La -4.01 -0.75 -0.52", "La -1.38 -2.24 1.62", "La -1.38 0.77 -2.63"]}, "Bader_charges_and_volumes_in_HSE06": "H -0.47 e and 4.1 Å³; N -2.10 e and 12.9 Å³", "elastic_dipole_eV": {"HSE06": [14.5, 2.8, 19.9, -2.6, 1.3, 1.5], "DD-r²SCAN": [15.0, 5.2, 19.2, -2.6, 1.0, 1.3], "r²SCAN": [14.2, 4.2, 18.0, -2.5, 1.0, 1.2]}, "relaxation_volume_Å3": {"HSE06": 9.8, "DD-r²SCAN": 9.8, "r²SCAN": 9.6}, "relaxation_volume_with_the_Fermi_level_at_the_conduction_band_Å3": {"HSE06": 12.7, "DD-r²SCAN": 12.5, "r²SCAN": 11.5}, "slopes_of_the_formation_energy": {"meV_per_%_of_biaxial_strain": {"(0 0 1)": {"HSE06": -84, "DD-r²SCAN": -118, "r²SCAN": -103}}, "meV_per_%_of_strain_under_uniaxial_stress": {"[1 0 0]": {"HSE06": -126, "DD-r²SCAN": -118, "r²SCAN": -117}, "[1 1 0]": {"HSE06": 22, "DD-r²SCAN": 5, "r²SCAN": 13}, "[0 1 0]": {"HSE06": 48, "DD-r²SCAN": 30, "r²SCAN": 35}}}}], "levels": [{"transition": "(0/-2)", "above_the_valence_band_eV": {"HSE06": 5.14, "DD-r²SCAN": 5.67, "r²SCAN": 4.28}, "growth_of_its_distance_from_the_valence_band_meV_per_GPa": {"HSE06": 14, "DD-r²SCAN": 14, "r²SCAN": 14}, "growth_of_its_distance_from_the_conduction_band_meV_per_GPa": {"HSE06": -23, "DD-r²SCAN": -23, "r²SCAN": -20}}], "agreement_of_the_methods": "Each of the defect's volumes and slopes has 3 methods. Of the 13 that aren't close to zero, they agree on every sign, and their range is a median 7% of the largest size. They agree on the order of the charges' volumes.", "series_in_HSE06": {"hydrostatic_pressure": {"volume_change_%": [-1.5, 0.0, 1.5], "pressure_GPa": [3.1, 0.0, -2.89], "band_gap_eV": [5.426, 5.456, 5.486], "charge_0": {"change_in_formation_energy_meV": [98, 0, -95], "mean_distance_from_N_to_its_1_nearest_H_Å": [1.001, 1.003, 1.004], "mean_distance_from_H_to_its_1_nearest_N_Å": [1.001, 1.003, 1.004]}, "charge_-2": {"change_in_formation_energy_meV": [184, 0, -179], "mean_distance_from_H_to_its_2_nearest_La_Å": [1.945, 1.955, 1.965], "mean_distance_from_N_to_its_2_nearest_Al_Å": [1.89, 1.899, 1.909]}, "(0/-2)_above_the_valence_band_eV": [5.18, 5.095]}, "biaxial_strain_on_(0 0 1)": {"strain_%": [-2.0, -1.0, 0.0, 1.0, 2.0], "stress_GPa": [-9.81, -4.72, 0.0, 4.4, 8.5], "volume_change_per_unit_strain": 1.55, "band_gap_eV": [5.244, 5.36, 5.456, 5.516, 5.526], "rise_of_the_valence_top_beyond_its_mean_slope_meV": [13, 3, 0, 23, 87], "charge_0": {"change_in_formation_energy_meV": [null, null, 0, -102, -204], "mean_distance_from_N_to_its_1_nearest_H_Å": [null, null, 1.003, 1.005, 1.006], "mean_distance_from_H_to_its_1_nearest_N_Å": [null, null, 1.003, 1.005, 1.006]}, "charge_-2": {"change_in_formation_energy_meV": [263, 62, 0, -148, -403], "mean_distance_from_H_to_its_2_nearest_La_Å": [2.034, 1.963, 1.955, 1.959, 1.967], "mean_distance_from_N_to_its_2_nearest_Al_Å": [1.88, 1.89, 1.899, 1.908, 1.917]}, "(0/-2)_above_the_valence_band_eV": [null, null]}, "uniaxial_stress_along_[1 0 0]_unless_another_is_named": {"strain_%": [-1.0, 0.0, 1.0], "stress_GPa": [-2.82, 0.0, 3.0], "volume_change_per_unit_strain": 0.34, "band_gap_eV": [4.99, 5.456, 5.163], "rise_of_the_valence_top_beyond_its_mean_slope_meV": [78, 0, 32], "charge_0": {"direction": ["[0 1 0]", null, "[1 0 0]"], "change_in_formation_energy_meV": [-23, 0, -50], "mean_distance_from_N_to_its_1_nearest_H_Å": [1.004, 1.003, 1.003], "mean_distance_from_H_to_its_1_nearest_N_Å": [1.004, 1.003, 1.003]}, "charge_-2": {"direction": ["[0 1 0]", null, "[1 0 0]"], "change_in_formation_energy_meV": [-165, 0, -134], "mean_distance_from_H_to_its_2_nearest_La_Å": [1.95, 1.955, 1.945], "mean_distance_from_N_to_its_2_nearest_Al_Å": [1.892, 1.899, 1.89]}, "notes": ["At -1%, (0/-2) lies in the conduction band, so the charge -2 isn't stable in the gap there, though the supercell holds it."]}}, "run_times": ["HSE06 relaxation and search for lower states of the perfect supercell, in the DFT code (160 atoms): 37 s on one H200.", "HSE06 relaxation and search for lower states, in the DFT code, 2 runs (161 atoms): 33 to 46 s each on one H100.", "HSE06 relaxations and searches for lower states under strain of the perfect supercell, in the DFT code, 4 runs (160 atoms): 52 to 96 s each on one H200.", "HSE06 relaxations and searches for lower states under strain, in the DFT code, 2 runs (161 atoms): 205 to 216 s each on one H100.", "DD-r²SCAN relaxation and search for lower states of the perfect supercell, in the DFT code (160 atoms): 49 s on one H200.", "DD-r²SCAN relaxation and search for lower states, in the DFT code, 2 runs (161 atoms): 42 to 52 s each on one H100.", "r²SCAN relaxation and search for lower states of the perfect supercell, in the DFT code (160 atoms): 339 s on 8 vCPUs (AMD EPYC).", "r²SCAN relaxation and search for lower states, in the DFT code, 2 runs (161 atoms): 201 to 247 s each on 8 vCPUs (AMD EPYC 9755)."]}